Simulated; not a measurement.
{"formula": "Sn2SiS4", "space_group": "P2_1/c", "property": "orbital make-up of the electronic states", "method": {"name": "r²SCAN+rVV10, with Löwdin's projections of the states", "program": "our DFT code", "known_error": "In our tests on 61 crystals, our DFT code and VASP agreed within 0.05 eV on a centre and 1 point on a share nine times in ten, but another choice of orbitals often changes a share by 10 to 60% of itself, and typically moves a centre by 0.1 eV, or by 0.3 for an early metal's d and 0.7 for a metal's p."}, "notes": ["Our DFT code projects the states on free atoms' orbitals, made orthogonal by Löwdin's method, and our own script averages over energy, so counts and shares are approximate.", "A shell's centre is the mean energy of the middle 80% of its filled states, over all its element's atoms, and its marks are the means around their 10% and 90% points. Its count includes its share of the bonds, so a formally empty shell has one too.", "Energies are from the valence-band top, and states are counted down to −17 eV. A shell may have gaps between its marks, so its centre is a mean and needn't be a level. Weight in a distant band can pull a mark far out, and the centre too.", "The shares of the highest filled and the lowest empty state are means over any states that are degenerate with them. Those within 0.3 eV can differ, since a flatter band nearby can outweigh that state.", "The rest of the states lies in shells that aren't named, such as most elements' outer s, or in no orbital, as between the atoms.", "These states are calculated without spin–orbit coupling, which would split Sn 5p.", "The remaining notes are on the crystal's structure and ground state.", "A crystal with this formula and space group has been made, but this one began from another, predicted structure, and needn't have the same arrangement of atoms.", "The gap in r²SCAN+rVV10 is typically 20 to 30% too narrow, by our tests."], "values": {"filled_shells": {"Sn 5s": {"electrons_per_atom": 1.9, "centre_eV": -4.98, "lower_mark_eV": -8.1, "upper_mark_eV": -0.5}, "Sn 5p": {"electrons_per_atom": 1.6, "centre_eV": null, "lower_mark_eV": null, "upper_mark_eV": -0.9}, "Si 3p": {"electrons_per_atom": 2.2, "centre_eV": null, "lower_mark_eV": null, "upper_mark_eV": -3.1}, "S 3p": {"electrons_per_atom": 4.6, "centre_eV": -2.72, "lower_mark_eV": -6.1, "upper_mark_eV": -0.8}}, "shares_within_0.3_eV_of_the_valence_band_top_percent": {"S 3p": 62, "Sn 5s": 26, "Sn 5p": 9, "Si 3p": 1, "the rest": 3}, "shares_within_0.3_eV_of_the_conduction_band_bottom_percent": {"Sn 5p": 60, "S 3p": 13, "Si 3p": 6, "Sn 5s": 1, "the rest": 20}, "shares_of_the_highest_filled_state_percent": {"S 3p": 61, "Sn 5s": 31, "Sn 5p": 5, "the rest": 3}, "shares_of_the_lowest_empty_state_percent": {"Sn 5p": 54, "S 3p": 16, "Si 3p": 7, "the rest": 23}}, "structure": {"cell": {"a": 8.564, "b": 6.791, "c": 12.802, "beta": 108.9}, "sites": [["Sn", "4e", 0.0582, 0.1588, 0.3745], ["Sn", "4e", 0.4268, 0.6741, 0.1251], ["Si", "4e", 0.2177, 0.2237, 0.6576], ["S", "4e", 0.0416, 0.7198, 0.9281], ["S", "4e", 0.2812, 0.0185, 0.2552], ["S", "4e", 0.2857, 0.5235, 0.2627], ["S", "4e", 0.3498, 0.1984, 0.5421]], "relaxed_in": "r²SCAN+rVV10", "starting_structure": "a guess, made by putting other elements into another crystal's structure, and relaxing or resizing it with learned potentials"}, "ground_state": {"method": "r²SCAN+rVV10", "program": "our DFT code", "energy_above_hull_meV_per_atom": 4, "magnetic_order": "none"}, "notes_on_the_results": {"notes": ["Part of Sn 5p lies far down, among the s bands, which pull its lower mark down to −12.3 eV, and can pull its centre too, which comes out at −3.64 eV, so neither is given as a value.", "Part of Si 3p lies far down, among the s bands, which pull its lower mark down to −13.0 eV, and can pull its centre too, which comes out at −7.36 eV, so neither is given as a value."]}, "run_times": {"this_property": ["Our DFT code, r²SCAN+rVV10 single point with density of states (28 atoms, 36 k-points, 280-point k-mesh for the density of states): 78 s on 16 vCPUs (AMD EPYC)."]}}